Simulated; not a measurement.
{"material": "amorphous Ge₃₂Ga₉Se₅₉", "family": "chalcogenide glasses", "design": {"Ge": 32, "As": 0, "Sb": 0, "Si": 0, "Ga": 9, "chalcogens": {"Se": 100}}, "nominal_atomic_percent": {"Ge": 32, "Ga": 9, "Se": 59.0}, "method": "One small cell of this glass, which a learned potential quenched from the melt. r²SCAN-D3 in the DFT code relaxed the atoms without spin, in a cell whose volume the potential had set, and HSE06 was run on the result. A gap lies between a cell's highest filled and lowest empty levels at Γ. The gap without tail states leaves about four orbitals per hundred atoms out of each band. The formation energy is from the elements' crystals, with no correction. The quench is many orders of magnitude faster than any real melt's, and the glass has no hydrogen or pores, so a deposited film may be denser or lighter. This composition may crystallise or unmix when it is really melted. In tests r²SCAN-D3 lowered the potential's resting cells by 20 to 75 meV/atom, so the potential's structures are approximate.", "check_against_measurements": "None of these values has been checked against measurements.", "atoms_in_the_cell": {"Ga": 8, "Ge": 26, "Se": 48}, "shows_crystalline_order": false, "formation_energy_ev_per_atom": -0.26, "r2scan_gap_ev": 0.701, "r2scan_gap_without_tail_states_ev": 1.468, "hse06_gap_ev": 1.069, "hse06_gap_without_tail_states_ev": 1.961, "relaxation": {"converged": true, "steps": 15, "energy_change_ev": -1.807, "largest_force_left_ev_per_angstrom": 0.049}, "structure_from_the_learned_potential": {"cubic_cell_side_angstrom": 13.189, "positions_angstrom": {"Ga": [[10.339, 0.369, 12.616], [7.533, 12.271, 2.42], [0.572, 4.656, 11.902], [12.922, 8.13, 7.153], [7.901, 5.202, 7.193], [7.179, 8.561, 2.539], [0.77, 1.611, 12.888], [9.807, 0.942, 9.264]], "Ge": [[2.512, 3.595, 5.423], [1.524, 11.381, 13.095], [6.663, 5.774, 1.305], [4.498, 4.492, 8.237], [11.512, 3.754, 1.179], [4.365, 11.201, 3.931], [2.6, 0.223, 10.27], [8.431, 2.676, 1.909], [10.004, 6.373, 0.187], [7.025, 2.967, 9.331], [2.813, 9.838, 10.441], [8.651, 8.728, 12.811], [12.956, 2.386, 7.189], [12.126, 7.877, 10.619], [4.755, 10.849, 7.529], [4.88, 7.101, 8.096], [7.877, 10.659, 5.457], [7.731, 8.711, 9.314], [11.636, 11.875, 5.946], [10.121, 11.414, 11.335], [1.387, 7.665, 10.196], [10.82, 8.941, 3.509], [10.816, 4.38, 7.918], [4.784, 3.701, 3.259], [0.26, 1.793, 3.633], [0.676, 9.818, 4.588]], "Se": [[2.907, 0.368, 12.825], [11.494, 5.642, 11.414], [5.971, 9.439, 4.447], [11.402, 6.005, 2.076], [10.462, 2.22, 11.158], [2.422, 6.121, 11.652], [6.916, 7.31, 6.836], [0.607, 2.575, 10.693], [0.943, 11.51, 10.585], [3.131, 1.977, 3.754], [10.271, 2.005, 7.123], [12.94, 7.609, 4.737], [6.382, 3.291, 6.971], [3.543, 8.87, 7.082], [0.493, 10.49, 6.904], [3.368, 9.768, 12.752], [7.831, 10.581, 11.306], [6.922, 2.743, 3.76], [6.112, 7.959, 0.42], [5.527, 7.964, 10.211], [10.515, 2.547, 3.077], [5.093, 3.725, 10.441], [8.106, 0.676, 0.592], [8.632, 4.782, 9.51], [9.708, 9.198, 5.7], [4.09, 12.465, 5.93], [0.141, 3.951, 5.1], [10.977, 8.124, 8.562], [0.366, 0.422, 5.754], [11.363, 9.5, 12.282], [5.177, 12.356, 2.077], [0.882, 3.696, 1.04], [8.279, 4.427, 0.071], [8.818, 10.189, 1.772], [3.978, 5.366, 4.821], [10.794, 11.944, 9.149], [4.65, 4.529, 1.065], [7.17, 10.856, 7.758], [9.866, 5.242, 5.881], [2.552, 9.848, 3.145], [8.36, 12.776, 4.608], [12.174, 11.15, 3.5], [2.732, 2.863, 7.652], [4.525, 11.643, 9.798], [7.746, 6.366, 3.306], [1.292, 6.552, 8.095], [7.439, 0.721, 9.696], [12.332, 0.171, 0.722]]}}, "structure_relaxed_by_dft": {"cubic_cell_side_angstrom": 13.189, "positions_angstrom": {"Ga": [[10.651, 0.449, 12.454], [7.657, 12.04, 2.248], [0.686, 4.906, 12.079], [12.905, 8.219, 7.345], [7.955, 5.327, 7.187], [7.004, 8.326, 2.484], [0.962, 1.881, 12.783], [9.754, 0.98, 9.184]], "Ge": [[2.498, 3.075, 5.221], [1.722, 11.62, 0.047], [6.654, 5.511, 1.295], [4.243, 4.292, 7.803], [11.598, 3.786, 1.1], [4.511, 11.244, 3.945], [2.393, 0.324, 10.182], [8.568, 2.477, 1.911], [10.159, 6.602, 0.58], [6.895, 3.052, 9.257], [2.888, 9.957, 10.633], [8.527, 8.842, 12.429], [12.879, 2.198, 7.25], [12.171, 8.052, 10.753], [4.743, 11.004, 7.503], [4.597, 7.146, 8.406], [7.866, 10.454, 5.447], [7.591, 8.601, 9.033], [11.411, 11.853, 5.961], [10.12, 11.559, 11.258], [1.494, 7.847, 10.358], [10.868, 8.67, 3.598], [10.813, 4.389, 8.123], [4.766, 3.231, 3.038], [13.007, 1.752, 3.462], [0.672, 9.956, 4.744]], "Se": [[3.041, 0.61, 12.632], [11.562, 5.848, 11.646], [5.889, 9.313, 4.472], [11.686, 5.991, 2.23], [10.542, 2.28, 11.036], [2.424, 6.503, 12.018], [6.688, 7.319, 6.974], [0.829, 3.001, 10.673], [0.905, 11.461, 10.749], [3.033, 1.592, 3.38], [10.232, 2.08, 7.083], [13.078, 7.694, 4.943], [6.517, 3.349, 6.892], [3.472, 9.09, 7.171], [0.369, 10.615, 7.027], [3.577, 9.993, 12.844], [7.813, 10.969, 11.378], [6.994, 2.565, 3.686], [5.925, 7.61, 0.465], [5.511, 8.42, 10.301], [10.497, 2.753, 3.296], [4.892, 3.772, 10.203], [8.346, 0.525, 0.56], [8.587, 4.803, 9.526], [9.569, 8.902, 5.723], [4.338, 12.661, 5.838], [0.215, 3.813, 5.16], [10.959, 8.172, 8.738], [0.077, 0.324, 5.551], [11.257, 9.624, 12.351], [5.281, 12.194, 1.95], [0.987, 3.812, 1.117], [8.519, 4.303, 0.233], [8.746, 9.856, 1.746], [4.006, 4.842, 4.651], [10.61, 11.912, 8.981], [4.808, 4.039, 0.839], [7.188, 10.918, 7.728], [10.008, 5.476, 6.063], [2.454, 10.287, 3.189], [8.334, 12.542, 4.494], [12.046, 11.002, 3.562], [2.896, 2.151, 7.329], [4.408, 11.752, 9.758], [7.496, 6.159, 3.404], [1.3, 6.692, 8.306], [7.365, 0.828, 9.626], [12.532, 0.405, 0.674]]}}, "run_times": ["a learned potential's quench at 0.5 K/ps in LAMMPS, 4 melts to a run, 4 runs (400 atoms): 9,061 to 9,252 s each on 4 vCPUs (AMD EPYC).", "a learned potential's quench of 6 small cells in LAMMPS (82 atoms): 373 s on 4 vCPUs (AMD EPYC).", "r²SCAN-D3 relaxation, 6 runs (77 to 82 atoms): 92 to 329 s each on 16 vCPUs (AMD EPYC, Intel Xeon).", "r²SCAN-D3 single point, 6 runs (77 to 82 atoms): 9 to 16 s each on 16 vCPUs (AMD EPYC).", "HSE06 single point, 6 runs (77 to 82 atoms): 28 to 50 s each on 16 vCPUs (AMD EPYC, Intel Xeon)."]}